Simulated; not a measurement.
{"material": "P-6m2 WN(0001) on Pm-3m Ca₃SnO(110)", "family": "metals on semiconductors and insulators", "design": {"substrate": "Ca3SnO", "film": "WN", "fit": 1}, "method": "One abrupt interface between two stoichiometric slabs in vacuum, at 0 K, with the film strained to the substrate. Indices are on the axes of each space group's standard setting. Each crystal was relaxed beforehand in r²SCAN+rVV10 in VASP. The learned potential PET-MAD ranked its faces and endings, and with D3 chose the arrangement, and but for magnetic metals and some other magnets set the film's thinning and inner displacements and each slab's far face, which DFT holds as they are. r²SCAN+rVV10 in our DFT code (PAW, 480 eV, dipole correction) relaxed up to 6 Å on each side of the interface, and the same atoms of each slab alone, for up to three pairs of endings. The values are those of the pair with the highest work of separation less the cost of its two cuts, which is the potential's less what the bare slabs gain in DFT. Band edges are those of the unstrained bulk crystals in HSE06, plus any spin–orbit shift from r²SCAN in VASP, lined up by the atoms' potentials in each slab's middle, and followed to the interface along any field there.", "check_against_measurements": {"summary": "The barriers were compared with published measurements on 249 pairs, whatever face was measured and with a pair's two barriers related by its measured gap, and were 0.45 eV off for electrons and 0.53 for holes (root mean square), with the largest misses on wide gaps. Their differences between two substrates under one metal beat predicting none, though for electrons only narrowly without the gaps of over 5 eV, but those between two metals on one substrate didn't: they were 0.44 eV off against 0.38, though 70% of those measured at 0.2 eV or more had the right sign. The works were compared with those of 62 pairs, mostly from liquid drops on ceramics or glass and then raised by 28% (the median by which the solid metals' calculated surface energies exceed their liquids' measured surface tensions), and were 0.76 J/m² too high on average, most of all on nitrides, SiC and diamond, and their differences were worse than predicting none (1.04 against 0.54 J/m²). The dipole is unchecked. Where two metals' barriers were calculated to differ by 0.65 eV or more, the measured difference was typically a third of that, so a ranking of metals is the calculation's, and may not hold in real contacts. The 25 electron barriers that were calculated at 0.6 eV or less, with 1.5 eV or more for holes, were 0.5 eV too low on average. About a fifth of the library was added after this comparison: most of its magnets, ordered alloys and semimetals, every crystal of over 24 atoms, and those with Pr, Nd or a noble gas. Eleven electron barriers with those metals, seven of them Cr's, were then 0.77 eV off, or 0.43 without Cr on BN, which was 2.2 eV too low. Three more were stopped unfinished.", "properties": {"electron barrier": {"bar": "missed, with an error in a change of substrate of 0.63 eV, against a bar of 0.40 and 1.31 for predicting no change", "least_change_taken_as_resolved": "0.65 eV"}, "hole barrier": {"bar": "missed, with an error in a change of substrate of 0.80 eV, against a bar of 0.40 and 1.71 for predicting no change", "least_change_taken_as_resolved": "0.8 eV"}}, "failed": {"a barrier's change between two metals on one substrate": "an error of 0.44 eV, against a bar of 0.40 and 0.38 for predicting no change", "work of separation": "an error in a change of 1.04 J/m², against a bar of 0.45 and 0.54 for predicting no change"}}, "known_limit": "Against measurements of liquid metals on crystals with a gap, this method's works of separation did worse than predicting no change. They are those of ideal, clean faces, and can be many times the measured ones, above all on diamond, SiC and nitrides.", "warnings": ["Nothing tests how far the two crystals would react in time, or whether this interface could be grown. Other faces, endings or oxygen contents can give very different values."], "caution": "Some of these results are doubtful; see the notes after them.", "substrate": {"formula": "Ca3SnO", "space_group": "Pm-3m", "lattice_lengths_A": [4.809, 4.809, 4.809], "face": "(110)", "cells_in_the_ending": 1, "outer_planes_before_relaxing": "Ca, CaSnO at 1.7 Å (the cut goes through a plane of Ca₂, and leaves it partly filled, with Ca)", "on_the_relaxed_bare_face": "each element's outermost atom lies at a depth of 0.0 Å for Ca, 1.4 Å for O and 1.4 Å for Sn", "hse06_gap_eV": 0.24, "r2scan_rvv10_gap_without_spin_orbit_coupling_eV": 0.12, "spin_orbit_coupling_included": true, "bare_ionisation_energy_eV": 1.86, "bare_electron_affinity_eV": 1.62}, "film": {"formula": "WN", "space_group": "P-6m2", "lattice_lengths_A": [2.845, 2.845, 2.888], "face": "(0001)", "cells_in_the_ending": 1, "outer_planes_before_relaxing": "N, W at 1.4 Å, N at 2.9 Å", "on_the_relaxed_bare_face": "each element's outermost atom lies at a depth of 0.0 Å for N and 1.2 Å for W", "note": "The lattice lengths are the unstrained crystal's, and the bare levels the strained film's.", "bare_work_function_eV": 7.35}, "fit": "10 cells of WN(0001) on 2 of Ca₃SnO(110), with [10-10] along [001], in 65.4 Å² and 150 atoms; the film is strained by −2.4% and −4.4% in the plane and +2.6% along its normal", "values": {"electron_barrier_eV": 0.62, "hole_barrier_eV": -0.38, "work_of_separation_J_per_m2": 3.31, "shortest_distance_across_A": 2.27, "interface_dipole_eV": 5.11}, "standard_errors": {"electron_barrier_eV": 0.38, "hole_barrier_eV": 0.38, "interface_dipole_eV": 0.38}, "definitions": {"electron_barrier_eV": "The substrate's conduction edge less the Fermi level.", "hole_barrier_eV": "The Fermi level less the substrate's valence edge.", "work_of_separation_J_per_m2": "The energy to part the interface into two relaxed slabs, with the film still strained.", "shortest_distance_across_A": "The shortest distance between an atom of the substrate and one of the film.", "interface_dipole_eV": "How far joining raises the film's levels against the substrate's, from where a common vacuum level puts them.", "standard_errors": "Rough allowances for tied endings, a field in a slab, charge in r²SCAN's bands or a semimetal's gap on the k-mesh. They aren't statistical, and leave out the method's own error."}, "search": ["the learned potential PET-MAD, with D3's dispersion, relaxed 32 placings of 2 pairs of endings, and has a work of separation of 3.11 J/m² for this one", "Ca₃SnO ends, before relaxing and in one cell of its face, in Ca, CaSnO at 1.7 Å (the cut goes through a plane of Ca₂, and leaves it partly filled, with Ca)", "WN ends, before relaxing and in one cell of its face, in N, W at 1.4 Å, N at 2.9 Å"], "other_endings": ["in the same DFT with WN ending in W, N at 1.4 Å, W at 2.9 Å, which ranks 1.78 J/m² behind: electron barrier 0.72 eV, hole barrier −0.48 eV, dipole +3.12 eV and work of separation 1.55 J/m², with a bare work function of 5.45 eV for WN and W–Ca nearest across (its joined cell's furthest atom, of Ca, moved 0.59 Å; less sure, for charge in r²SCAN's own bands and a negative barrier)"], "bonding": "shortest distance across 2.27 Å (N–Ca, the film's atom first); contacts within 1.17 times their covalent radii and 0.7 Å of both atoms' shortest: N–Ca 18.3 per nm² at 2.27–2.48 Å", "structure": {"cell_A": [[4.809, 0.0, 0.0], [0.0, 13.601, 0.0], [0.0, 0.0, 50.4]], "symbols": "Ca Ca Sn O Ca Ca Ca Sn O Ca Ca Ca Sn O Ca Ca Ca Sn O Ca Ca Ca Sn O Ca Ca Ca Sn O Ca Ca Ca Sn O Ca Ca Ca Sn O Ca Ca Ca Sn O Ca Ca Ca Sn O Ca Ca Ca Sn O Ca Ca Ca Sn O Ca Ca Ca Sn O Ca Ca Ca Sn O Ca W N W N W N W N W N W N W N W N W N W N W N W N W N W N W N W N W N W N W N W N W N W N W N W N W N W N W N W N W N W N W N W N W N W N W N W N W N W N W N W N", "substrate_atoms": 70, "positions_from_the_learned_potential_A": [[2.4, 5.44, 7.64], [4.81, 3.31, 8.95], [4.8, 13.53, 9.05], [2.4, 3.6, 8.99], [2.4, 1.62, 10.48], [2.4, 5.02, 10.82], [4.81, 0.03, 12.39], [4.81, 3.36, 12.4], [2.4, 13.6, 12.42], [2.4, 5.1, 14.08], [2.4, 1.7, 14.08], [0.0, 3.4, 15.78], [0.0, 0.0, 15.78], [2.4, 3.4, 15.78], [2.4, 1.7, 17.48], [2.4, 5.1, 17.48], [0.0, 0.0, 19.18], [0.0, 3.4, 19.18], [2.4, 0.0, 19.18], [2.4, 5.1, 20.88], [2.4, 1.7, 20.88], [0.0, 3.4, 22.58], [0.0, 0.0, 22.58], [2.4, 3.4, 22.58], [2.4, 1.7, 24.28], [2.4, 5.1, 24.28], [0.03, 0.15, 25.83], [0.03, 3.47, 26.09], [2.43, 13.6, 25.68], [2.31, 6.07, 27.8], [2.47, 3.07, 28.35], [0.42, 3.9, 30.97], [0.08, 1.26, 28.79], [2.1, 4.84, 29.63], [2.22, 6.8, 30.93], [2.4, 12.25, 7.64], [4.81, 10.11, 8.95], [4.8, 6.73, 9.05], [2.4, 10.4, 8.99], [2.4, 8.42, 10.48], [2.4, 11.82, 10.82], [4.81, 6.83, 12.39], [4.81, 10.16, 12.4], [2.4, 6.8, 12.42], [2.4, 11.9, 14.08], [2.4, 8.5, 14.08], [0.0, 10.2, 15.78], [0.0, 6.8, 15.78], [2.4, 10.2, 15.78], [2.4, 8.5, 17.48], [2.4, 11.9, 17.48], [0.0, 6.8, 19.18], [0.0, 10.2, 19.18], [2.4, 6.8, 19.18], [2.4, 11.9, 20.88], [2.4, 8.5, 20.88], [0.0, 10.2, 22.58], [0.0, 6.8, 22.58], [2.4, 10.2, 22.58], [2.4, 8.5, 24.28], [2.4, 11.9, 24.28], [4.78, 6.94, 25.82], [4.78, 10.27, 26.08], [2.38, 6.8, 25.67], [2.5, 12.89, 27.83], [2.34, 9.87, 28.29], [4.44, 10.66, 30.89], [4.73, 8.06, 28.74], [2.7, 11.6, 29.62], [2.64, 13.52, 31.01], [4.42, 8.04, 42.76], [1.2, 8.03, 41.3], [4.41, 8.03, 39.87], [1.2, 8.03, 38.39], [4.41, 8.04, 36.92], [1.2, 8.04, 35.47], [4.42, 8.04, 33.99], [1.2, 8.03, 32.76], [4.42, 10.76, 42.76], [1.2, 10.75, 41.3], [4.41, 10.75, 39.87], [1.2, 10.75, 38.39], [4.41, 10.75, 36.93], [1.2, 10.75, 35.47], [4.41, 10.75, 34.02], [1.19, 10.76, 32.75], [2.02, 9.4, 42.76], [3.6, 9.39, 41.3], [2.01, 9.39, 39.87], [3.6, 9.39, 38.39], [2.01, 9.4, 36.92], [3.6, 9.39, 35.47], [2.01, 9.4, 33.98], [3.6, 9.4, 32.75], [4.42, 13.48, 42.76], [1.2, 13.47, 41.3], [4.41, 13.47, 39.87], [1.2, 13.47, 38.39], [4.41, 13.48, 36.92], [1.2, 13.47, 35.47], [4.4, 13.48, 34.0], [1.17, 13.47, 32.76], [2.02, 12.12, 42.76], [3.6, 12.11, 41.3], [2.01, 12.11, 39.87], [3.6, 12.11, 38.39], [2.01, 12.12, 36.93], [3.6, 12.12, 35.47], [2.0, 12.11, 34.0], [3.61, 12.11, 32.72], [4.42, 2.6, 42.76], [1.2, 2.59, 41.3], [4.41, 2.59, 39.87], [1.2, 2.59, 38.39], [4.41, 2.59, 36.92], [1.2, 2.6, 35.47], [4.41, 2.59, 33.99], [1.21, 2.58, 32.75], [2.02, 1.24, 42.76], [3.6, 1.23, 41.3], [2.01, 1.23, 39.87], [3.6, 1.23, 38.39], [2.01, 1.24, 36.92], [3.6, 1.23, 35.47], [2.0, 1.23, 34.0], [3.6, 1.24, 32.76], [4.42, 5.32, 42.76], [1.2, 5.31, 41.3], [4.41, 5.31, 39.87], [1.2, 5.31, 38.39], [4.41, 5.31, 36.92], [1.2, 5.31, 35.47], [4.42, 5.31, 34.0], [1.21, 5.34, 32.73], [2.02, 3.96, 42.76], [3.6, 3.95, 41.3], [2.01, 3.95, 39.87], [3.6, 3.95, 38.39], [2.01, 3.95, 36.92], [3.61, 3.95, 35.47], [2.02, 3.96, 33.98], [3.6, 3.96, 32.75], [2.02, 6.68, 42.76], [3.6, 6.67, 41.3], [2.01, 6.67, 39.87], [3.6, 6.67, 38.39], [2.01, 6.68, 36.93], [3.61, 6.68, 35.47], [2.01, 6.68, 34.03], [3.61, 6.67, 32.77]], "relaxed_positions_A": [[2.4, 5.44, 7.64], [4.81, 3.31, 8.95], [4.8, 13.53, 9.05], [2.4, 3.6, 8.99], [2.4, 1.62, 10.48], [2.4, 5.02, 10.82], [4.81, 0.03, 12.39], [4.81, 3.36, 12.4], [2.4, 13.6, 12.42], [2.4, 5.1, 14.08], [2.4, 1.7, 14.08], [0.0, 3.4, 15.78], [0.0, 0.0, 15.78], [2.4, 3.4, 15.78], [2.4, 1.7, 17.48], [2.4, 5.1, 17.48], [0.0, 0.0, 19.18], [0.0, 3.4, 19.18], [2.4, 0.0, 19.18], [2.4, 5.1, 20.88], [2.4, 1.7, 20.88], [0.0, 3.4, 22.58], [0.0, 0.0, 22.58], [2.4, 3.4, 22.58], [2.4, 1.7, 24.28], [2.4, 5.1, 24.28], [0.03, 0.12, 25.81], [0.04, 3.48, 26.09], [2.43, 13.6, 25.68], [2.3, 6.15, 27.83], [2.48, 3.14, 28.34], [0.42, 3.89, 30.98], [0.09, 1.33, 28.74], [2.09, 4.88, 29.63], [2.18, 6.8, 30.96], [2.4, 12.25, 7.64], [4.81, 10.11, 8.95], [4.8, 6.73, 9.05], [2.4, 10.4, 8.99], [2.4, 8.42, 10.48], [2.4, 11.82, 10.82], [4.81, 6.83, 12.39], [4.81, 10.16, 12.4], [2.4, 6.8, 12.42], [2.4, 11.9, 14.08], [2.4, 8.5, 14.08], [0.0, 10.2, 15.78], [0.0, 6.8, 15.78], [2.4, 10.2, 15.78], [2.4, 8.5, 17.48], [2.4, 11.9, 17.48], [0.0, 6.8, 19.18], [0.0, 10.2, 19.18], [2.4, 6.8, 19.18], [2.4, 11.9, 20.88], [2.4, 8.5, 20.88], [0.0, 10.2, 22.58], [0.0, 6.8, 22.58], [2.4, 10.2, 22.58], [2.4, 8.5, 24.28], [2.4, 11.9, 24.28], [4.77, 6.93, 25.8], [4.77, 10.28, 26.07], [2.38, 6.8, 25.67], [2.51, 12.96, 27.85], [2.33, 9.93, 28.29], [4.41, 10.66, 30.91], [4.72, 8.12, 28.72], [2.72, 11.65, 29.62], [2.66, 13.55, 31.03], [4.43, 8.05, 42.74], [1.21, 8.04, 41.28], [4.42, 8.04, 39.85], [1.21, 8.04, 38.37], [4.41, 8.04, 36.91], [1.2, 8.05, 35.45], [4.42, 8.05, 33.98], [1.2, 8.04, 32.74], [4.43, 10.77, 42.74], [1.21, 10.76, 41.28], [4.42, 10.76, 39.85], [1.21, 10.76, 38.37], [4.41, 10.76, 36.91], [1.2, 10.76, 35.45], [4.41, 10.76, 34.01], [1.19, 10.77, 32.74], [2.03, 9.41, 42.74], [3.61, 9.4, 41.28], [2.02, 9.4, 39.85], [3.61, 9.4, 38.37], [2.01, 9.41, 36.9], [3.6, 9.4, 35.45], [2.0, 9.41, 33.97], [3.6, 9.4, 32.74], [4.43, 13.49, 42.74], [1.21, 13.48, 41.28], [4.42, 13.48, 39.85], [1.21, 13.48, 38.37], [4.41, 13.48, 36.91], [1.2, 13.48, 35.45], [4.41, 13.49, 33.99], [1.18, 13.48, 32.74], [2.03, 12.13, 42.74], [3.61, 12.12, 41.28], [2.02, 12.12, 39.85], [3.61, 12.12, 38.37], [2.0, 12.12, 36.91], [3.6, 12.13, 35.45], [2.0, 12.12, 33.99], [3.61, 12.12, 32.71], [4.43, 2.61, 42.74], [1.21, 2.6, 41.28], [4.42, 2.6, 39.85], [1.21, 2.6, 38.37], [4.41, 2.6, 36.91], [1.2, 2.61, 35.45], [4.41, 2.6, 33.98], [1.2, 2.6, 32.73], [2.03, 1.25, 42.74], [3.61, 1.24, 41.28], [2.02, 1.24, 39.85], [3.61, 1.24, 38.37], [2.0, 1.24, 36.91], [3.6, 1.24, 35.45], [2.0, 1.25, 33.99], [3.6, 1.25, 32.74], [4.43, 5.33, 42.74], [1.21, 5.32, 41.28], [4.42, 5.32, 39.85], [1.21, 5.32, 38.37], [4.41, 5.32, 36.91], [1.21, 5.32, 35.45], [4.42, 5.33, 33.99], [1.21, 5.34, 32.72], [2.03, 3.97, 42.74], [3.61, 3.96, 41.28], [2.02, 3.96, 39.85], [3.61, 3.96, 38.37], [2.01, 3.96, 36.91], [3.61, 3.96, 35.44], [2.02, 3.97, 33.97], [3.61, 3.97, 32.73], [2.03, 6.69, 42.74], [3.61, 6.68, 41.28], [2.02, 6.68, 39.85], [3.61, 6.68, 38.37], [2.01, 6.68, 36.92], [3.62, 6.69, 35.45], [2.01, 6.69, 34.02], [3.61, 6.68, 32.75]], "largest_force_eV_per_A": 0.024}, "notes_on_the_results": {"warnings": ["Ca₃SnO's bare levels, and so the dipole, are those of its partly filled plane, and may be far from a real surface's. So may the line-up, where the crystals hardly bond.", "r²SCAN all but closes Ca₃SnO's gap, so its edges are less sure.", "The Fermi level has reached r²SCAN's own valence band, whose carriers hold it back, so the barriers are less sure. The edges are read just behind the relaxed atoms.", "A negative barrier's size isn't reliable, since the edges were corrected after the charge had settled, and the k-mesh misses the band's extremum. It means that there is little or no barrier, and that the other is about the gap.", "The joined cell has rearranged, moving an atom of Ca in Ca₃SnO by 1.7 Å, and another search could end elsewhere.", "The crystals have begun to react or mix, and the values include that. These atoms have lost at least half of their shortest bonds to their own crystal, and are bonded to the other: 2 Ca of Ca₃SnO (from O to N)."]}, "run_times": ["structure search with the learned potential PET-MAD and D3 (150 atoms): 245 s on 16 vCPUs (Intel Xeon).", "r²SCAN+rVV10 potentials and edges of a bulk crystal in our DFT code (5 atoms): 4 s on 16 vCPUs (AMD EPYC).", "HSE06 band edges of a bulk crystal in our DFT code (5 atoms): 8 s on 16 vCPUs (AMD EPYC).", "r²SCAN+rVV10 relaxation of a slab in our DFT code, 5 runs (70 to 150 atoms): 83 to 1,197 s each on 16 vCPUs (Intel Xeon).", "r²SCAN+rVV10 single point of a slab in our DFT code, 2 runs (150 atoms): 291 to 595 s each on 60 vCPUs (AMD EPYC).", "r²SCAN+rVV10 single point of a slab in our DFT code, 3 runs (70 to 80 atoms): 77 to 233 s each on 16 vCPUs (Intel Xeon)."]}